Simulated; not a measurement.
{"title": "Diffusion of Ga through Nb₂N, as an interstitial", "series": ["Ga in conducting nitrides, between the sites", "Guests in Nb₂N, between the sites"], "method": "Plane-wave PAW DFT in our DFT code, in a neutral periodic cell of the ideal crystal, of fixed size, at 0 K, with no zero-point energy or spin–orbit coupling. The learned potential PET-OMat-S 1.0 proposed starting structures, and gives none of the values. r²SCAN relaxed them with quicker settings: a 2×2×2 k-mesh, a smearing of 0.2 eV, coarser grids, larger cores for a host's late metals, and plane waves that fade out around 390 eV. r²SCAN's energies are single points at those structures, on a 6×6×6 mesh (interpolated from a coarser one) with that cutoff at 510 eV and a search for lower electronic and magnetic states, and are extrapolated from a smearing of 0.1 eV to none. PBEsol, RPBE and optB86b-vdW gave single points on the coarse mesh, with spin only where r²SCAN has moments and with those structures stretched to each one's own lattice, and take r²SCAN's correction for the mesh.", "search": "The potential found 26 forms and tried 79 paths between them. r²SCAN then made 25 relaxations, screened the saddles that could matter by single points, and made 13 climbing-image elastic bands, from bent starts. No saddle's vibrations were calculated. The search lets the guest push out a host atom that stays near, but adds no other defect to the ideal crystal. This is diffusion through the perfect lattice, while in a real film grain boundaries are often much faster.", "definitions": "The migration barrier is the highest saddle of the lowest path found on which the guest can travel without end, over the defect's lowest form. The highest saddle over the guest's own element is the solution energy plus the barrier. The guest comes from orthorhombic (α) Ga. A relaxation volume is by how much the defect would swell the crystal at a fixed shape (which the bulk modulus also assumes), and directions are on the conventional cell's three axes.", "known_errors": "Interstitials' barriers in compounds haven't been checked against measurements. In tests, a final mesh 1.6 times as dense moved 9 barriers by 0.01 eV on average (0.4% of their size, and 0.03 eV at most), and 21 vacancies' formation energies by 0.03 eV on average (1.4% of their size, and 0.13 eV at most). Cells of twice the size moved 14 barriers by 0.09 eV on average (3.0% of their size, and 0.39 eV at most), and 12 vacancies' formation energies by 0.07 eV on average (2.3% of their size, and 0.29 eV at most). VASP in our DFT code's place moved 7 barriers by 0.01 eV on average (0.3% of their size, and 0.02 eV at most), and 4 vacancies' formation energies by 0.01 eV on average (0.3% of their size, and 0.02 eV at most). The search can miss a lower path or form. Of 53 routes that a test searched again, twice as hard and with other potentials, 4 ended with a saddle or a resting form over 0.1 eV lower, and 2 with one that much higher, by up to 23% of the barrier. ", "host": {"name": "Nb₂N", "structure": "ε-Fe₂N type, a hexagonal metal with half its octahedral holes filled", "space_group": "P-31m (162)", "r²SCAN lattice constants, Å": [5.304, 5.304, 4.977], "r²SCAN bulk modulus, GPa": 270, "supercell": "108 sites, at least 11.72 Å from their images", "formation energy, eV per atom": {"r²SCAN": -1.05, "PBEsol": -1.07, "RPBE": -0.81, "optB86b-vdW": -1.05}, "r²SCAN mean Bader charges, e": {"Nb": 0.89, "N": -1.78}, "r²SCAN chemical potentials, in eV from the pure elements'": {"Nb-rich": {"Nb": 0.0, "N": -3.15}, "N-rich": {"Nb": -1.58, "N": 0.0}}}, "values": {"migration barrier, eV": {"r²SCAN": 1.84, "PBEsol": 1.64, "RPBE": 1.66, "optB86b-vdW": 1.6}, "solution energy, eV": {"r²SCAN": 4.32, "PBEsol": 4.46, "RPBE": 4.46, "optB86b-vdW": 4.37}, "highest saddle over the guest's own element, eV": {"r²SCAN": 6.16, "PBEsol": 6.11, "RPBE": 6.12, "optB86b-vdW": 5.97}, "directions": "That barrier is for travel within the (0 0 1) plane or any equivalent.", "migration barrier in all three dimensions, eV": {"r²SCAN": 3.13, "PBEsol": 3.19, "RPBE": 2.88, "optB86b-vdW": 3.11}, "with the guest never resting on a host atom's site": {"lowest such form over the lowest of all, eV": {"r²SCAN": 0.5, "PBEsol": 0.38, "RPBE": 0.41, "optB86b-vdW": 0.4}, "migration barrier from that form, eV": {"r²SCAN": 1.34, "PBEsol": 1.26, "RPBE": 1.25, "optB86b-vdW": 1.2}}, "agreement": "r²SCAN, PBEsol, RPBE and optB86b-vdW put the migration barrier from 1.60 to 1.84 eV, a spread of 13% of r²SCAN's value."}, "rates": {"about": "Each is log₁₀ of a rate in s⁻¹, as ν exp(−E/kT) with that functional's energy. ν is 3.1 THz, the frequency in a sine-shaped well of the limiting hop's r²SCAN height, length and mass. That leaves out the entropy and the number of equivalent hops, which can add two or more decades, and an error of 0.1 eV is 0.75 decades at 400 °C.", "one interstitial's passages over the highest saddle": {"100 °C": {"r²SCAN": -12.4, "PBEsol": -9.7, "RPBE": -9.9, "optB86b-vdW": -9.1}, "400 °C": {"r²SCAN": -1.3, "PBEsol": 0.2, "RPBE": 0.1, "optB86b-vdW": 0.5}, "800 °C": {"r²SCAN": 3.9, "PBEsol": 4.8, "RPBE": 4.7, "optB86b-vdW": 5.0}}}, "the lowest form, in r²SCAN": {"form": "The guest is on a site of N, 0.28 Å from its centre. An atom of N (2.7 Å from the guest) lies off the sites, 2.17 Å from an atom of Nb.", "guest's nearest atoms' distances, Å": {"Nb": [2.38, 2.38, 2.38, 2.45, 2.45, 2.46], "N": [2.74]}, "guest's Bader charge, e": -1.07, "guest's Bader volume, Å³": 16.1, "guest's moment, μB": 0.0, "relaxation volume, Å³": 18.4, "atoms around the guest (x y z from it, Å)": "Nb -1.20 -1.67 -1.19; Nb 2.05 -0.20 -1.19; Nb -0.85 1.87 -1.19; Nb 1.02 -1.56 1.59; Nb -1.87 -0.10 1.59; Nb 0.85 1.67 1.59; N 0.00 0.00 2.74; N -2.73 -1.55 0.29; N 2.71 -1.59 0.29; N 0.02 3.15 0.29"}, "the highest saddle, in r²SCAN": {"on a hop in which": "the guest moves 3.06 Å", "guest's nearest atoms' distances, Å": {"Nb": [2.25, 2.25, 2.63, 2.63, 2.63, 2.63], "N": [2.75, 2.75]}, "guest's Bader charge, e": -0.64, "guest's Bader volume, Å³": 14.7, "guest's moment, μB": 0.0, "relaxation volume, Å³": 15.7, "atoms around the guest (x y z from it, Å)": "Nb 0.68 -1.19 1.79; Nb -0.68 1.19 -1.79; Nb 0.41 2.28 1.25; Nb -2.18 0.78 1.25; Nb -0.41 -2.28 -1.25; Nb 2.18 -0.78 -1.25; N -1.38 2.38 -0.01; N 1.38 -2.38 0.01; N -1.36 -0.74 -2.59; N 1.32 0.81 -2.59; N -1.32 -0.81 2.59; N 1.36 0.74 2.59; Nb -3.05 -0.74 -1.26; Nb 2.17 2.27 -1.26; Nb -2.17 -2.27 1.26; Nb 3.05 0.74 1.26"}, "path": {"about": "Energies here are r²SCAN's with the quicker settings, over form A, which is the lowest with the final ones. These hops can be repeated without end, and each round advances the guest by 2.65 Å along [1 0 0] on average.", "forms": {"A": {"energy, eV": 0.0, "form": "The guest is on a site of N, 0.28 Å from its centre. An atom of N (2.7 Å from the guest) lies off the sites, 2.17 Å from an atom of Nb."}, "B": {"energy, eV": 0.52, "form": "The guest lies off the sites, 2.16 Å from the nearest."}}, "hops": [{"from": "B", "to": "B", "in which": "the guest moves 3.06 Å", "top, eV": 1.82}]}, "run_times": ["r²SCAN relaxation of the perfect supercell, in our DFT code (108 atoms): 61 s on 16 vCPUs (AMD EPYC).", "r²SCAN single points at the full cutoff, on the fine mesh with a search for lower electronic states, and on the coarse mesh, in our DFT code (108 atoms): 679 s on 16 vCPUs (AMD EPYC).", "single points in PBEsol, RPBE, optB86b-vdW, in our DFT code (108 atoms): 146 s on 8 vCPUs (AMD EPYC).", "relaxations of a reference crystal or molecule in each functional, in our DFT code, 8 runs (1 to 9 atoms): 7 to 87 s each on 8 vCPUs (AMD EPYC).", "a search for forms and paths with the learned potential PET-OMat-S 1.0, which only proposes structures (109 atoms): 1,268 s on 8 vCPUs (AMD EPYC).", "a stretch of the search for the lowest path, which is many r²SCAN relaxations and elastic bands, in our DFT code (109 atoms): 375 s on one H100.", "r²SCAN single points at the full cutoff, on the fine mesh with a search for lower electronic states, and on the coarse mesh, in our DFT code, 4 runs (109 atoms): 36 to 41 s each on one H100.", "single points in PBEsol, RPBE, optB86b-vdW, in our DFT code (109 atoms): 35 s on one H100."]}